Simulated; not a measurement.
{"material": "R-3 CaPtF₆(01-12) on Pnma LaYO₃(110)", "family": "junctions of semiconductors and insulators", "design": {"substrate": "LaYO3", "film": "CaPtF6", "fit": 1}, "method": "One abrupt interface between two stoichiometric slabs in vacuum, at 0 K, with the film strained to the substrate. Indices are on the axes of each space group's standard setting. Each crystal was relaxed beforehand in r²SCAN+rVV10 in VASP. The learned potential PET-MAD ranked its faces and endings, and with D3 chose the arrangement, and but for magnetic metals and some other magnets set the film's thinning and inner displacements and each slab's far face, which DFT holds as they are. r²SCAN+rVV10 in our DFT code (PAW, 480 eV, dipole correction) relaxed up to 6 Å on each side of the interface, and the same atoms of each slab alone, for up to three pairs of endings. The values are those of the pair with the highest work of separation less the cost of its two cuts, which is the potential's less what the bare slabs gain in DFT. Band edges are those of the unstrained bulk crystals in HSE06, plus any spin–orbit shift from r²SCAN in VASP, lined up by the atoms' potentials in each slab's middle, and followed to the interface along any field there.", "check_against_measurements": {"summary": "The valence offsets were compared with published measurements on 103 pairs, whatever face was measured, and the conduction offsets on 40, many of them derived from measured gaps. They were 0.91 and 0.93 eV off (root mean square). Half of the valence offsets were within 0.38 eV, but 19 missed by over 1 eV, and the worst by 3.9 eV. Sorted afterwards, those with a face that is said to be made neutral by a partly filled plane, or with a warning of a field, did no better than predicting no change, and those with a gap of over 6 eV were about 1.2 eV off. The work and the dipole are unchecked. About a fifth of the library was added after this comparison: most of its magnets, ordered alloys and semimetals, every crystal of over 24 atoms, and those with Pr, Nd or a noble gas.", "properties": {"valence offset": {"bar": "missed, with a mean error in a change of 0.92 eV, against a bar of 0.35 and 1.76 for predicting no change", "least_change_taken_as_resolved": "0.95 eV"}, "conduction offset": {"bar": "missed, with a mean error in a change of 0.70 eV, against a bar of 0.35 and 1.42 for predicting no change", "least_change_taken_as_resolved": "0.95 eV"}}}, "known_limit": "Our DFT code often warns that a k-mesh, which is shifted off Γ, lacks the crystal's symmetry. For 107 bulk crystals with that warning, the HSE06 gaps were within 0.1 eV of VASP's. Its effect on the slabs is untested.", "warnings": ["Nothing tests how far the two crystals would react in time, or whether this interface could be grown. Other faces, endings or oxygen contents can give very different values."], "caution": "Some of these results are doubtful; see the notes after them.", "substrate": {"formula": "LaYO3", "space_group": "Pnma", "lattice_lengths_A": [6.075, 8.487, 5.868], "face": "(110)", "cells_in_the_ending": 1, "outer_planes_before_relaxing": "La, O₂ at 0.4 Å, O at 0.9 Å, Y₂ at 1.5 Å (the cut goes through a plane of LaO₃, and leaves it partly filled, with O₂)", "on_the_relaxed_bare_face": "each element's outermost atom lies at a depth of 0.0 Å for La, 0.2 Å for O and 1.3 Å for Y", "hse06_gap_eV": 6.36, "r2scan_rvv10_gap_without_spin_orbit_coupling_eV": 4.99, "spin_orbit_coupling_included": true, "bare_ionisation_energy_eV": 5.28, "bare_electron_affinity_eV": -1.08}, "film": {"formula": "CaPtF6", "space_group": "R-3", "lattice_lengths_A": [5.068, 5.068, 14.946], "face": "(01-12)", "cells_in_the_ending": 1, "outer_planes_before_relaxing": "F, F₂ at 1.1 Å, CaPt at 1.7 Å, F₂ at 2.4 Å", "on_the_relaxed_bare_face": "each element's outermost atom lies at a depth of 0.0 Å for F, 1.7 Å for Pt and 1.8 Å for Ca", "note": "The lattice lengths are the unstrained crystal's, and the bare levels the strained film's.", "hse06_gap_eV": 4.65, "r2scan_rvv10_gap_without_spin_orbit_coupling_eV": 3.16, "spin_orbit_coupling_included": true, "bare_ionisation_energy_eV": 9.46, "bare_electron_affinity_eV": 4.81}, "fit": "2 cells of CaPtF₆(01-12) on 1 of LaYO₃(110), with [01-1-1] along [001], in 61.2 Å² and 160 atoms; the film is strained by +3.0% and +1.6% in the plane and −0.1% along its normal", "values": {"valence_offset_eV": -1.9, "conduction_offset_eV": -3.61, "work_of_separation_J_per_m2": 0.94, "shortest_distance_across_A": 2.15, "interface_dipole_eV": 2.28, "alignment": "staggered (type II), with the lower conduction edge in CaPtF₆ and the higher valence edge in LaYO₃"}, "standard_errors": {}, "definitions": {"valence_offset_eV": "The film's valence edge less the substrate's.", "conduction_offset_eV": "The film's conduction edge less the substrate's.", "work_of_separation_J_per_m2": "The energy to part the interface into two relaxed slabs, with the film still strained.", "shortest_distance_across_A": "The shortest distance between an atom of the substrate and one of the film.", "interface_dipole_eV": "How far joining raises the film's levels against the substrate's, from where a common vacuum level puts them."}, "search": ["the learned potential PET-MAD, with D3's dispersion, relaxed 32 placings, and has a work of separation of 1.33 J/m² for this one", "LaYO₃ ends, before relaxing and in one cell of its face, in La, O₂ at 0.4 Å, O at 0.9 Å, Y₂ at 1.5 Å (the cut goes through a plane of LaO₃, and leaves it partly filled, with O₂)", "CaPtF₆ ends, before relaxing and in one cell of its face, in F, F₂ at 1.1 Å, CaPt at 1.7 Å, F₂ at 2.4 Å"], "other_endings": [], "bonding": "shortest distance across 2.15 Å (Ca–O, the film's atom first); contacts within 1.17 times their covalent radii and 0.7 Å of both atoms' shortest: Ca–O 3.3 per nm² at 2.15–2.31 Å, F–Y 3.3 per nm² at 2.29–2.82 Å, F–La 4.9 per nm² at 2.60–2.90 Å", "structure": {"cell_A": [[5.868, 0.0, 0.0], [0.0, 10.437, 0.0], [0.0, 0.0, 51.84]], "symbols": "La O O O Y Y O O La O O La O O Y Y O O La O O La O O Y Y O O La O O La O O Y Y O O La O O La O O Y Y O O La O O La O O Y Y O O La O O La O O Y Y O O La O O La O O Y Y O O O La F F F Ca Pt F F F F F F Ca Pt F F F F F F Ca Pt F F F F F F Ca Pt F F F F F F Ca Pt F F F F F F Ca Pt F F F F F F Ca Pt F F F F F F Ca Pt F F F F F F Ca Pt F F F F F F Ca Pt F F F", "substrate_atoms": 80, "positions_from_the_learned_potential_A": [[0.0, 0.41, 6.58], [0.98, 8.81, 6.9], [3.73, 0.08, 6.99], [5.11, 2.58, 7.26], [3.12, 2.03, 7.96], [0.06, 7.21, 7.99], [1.22, 0.8, 8.51], [2.2, 3.8, 8.85], [2.73, 9.2, 8.74], [4.95, 5.61, 9.16], [1.75, 7.03, 9.22], [0.0, 3.44, 9.31], [5.05, 8.65, 9.33], [4.03, 1.31, 9.74], [5.86, 0.15, 10.37], [2.99, 5.4, 10.21], [1.8, 9.46, 10.93], [0.74, 2.08, 11.28], [0.1, 7.22, 11.34], [4.04, 3.84, 11.5], [1.2, 5.17, 11.64], [3.01, 1.76, 11.83], [3.7, 6.89, 11.85], [4.74, 10.0, 12.16], [2.93, 8.84, 12.78], [0.0, 3.62, 12.78], [1.13, 7.68, 13.4], [2.17, 0.34, 13.72], [2.84, 5.52, 13.77], [4.74, 2.06, 13.95], [1.81, 3.41, 14.08], [5.77, 10.39, 14.26], [5.1, 5.13, 14.31], [4.06, 8.23, 14.63], [0.0, 7.07, 15.25], [2.93, 1.85, 15.25], [1.81, 5.91, 15.87], [0.76, 9.01, 16.19], [0.09, 3.75, 16.24], [4.06, 0.29, 16.42], [1.13, 1.64, 16.55], [3.03, 8.62, 16.73], [3.7, 3.37, 16.78], [4.74, 6.47, 17.1], [2.93, 5.3, 17.72], [0.0, 0.08, 17.72], [1.13, 4.14, 18.34], [2.17, 7.24, 18.66], [2.84, 1.99, 18.71], [4.74, 8.96, 18.89], [1.81, 10.31, 19.02], [5.77, 6.85, 19.2], [5.1, 1.6, 19.25], [4.06, 4.7, 19.57], [0.0, 3.54, 20.19], [2.93, 8.75, 20.19], [1.82, 2.35, 20.76], [0.76, 5.47, 21.11], [0.09, 0.14, 21.2], [4.15, 7.19, 21.25], [1.05, 8.48, 21.32], [3.04, 5.18, 21.71], [3.68, 10.31, 21.65], [4.75, 2.96, 22.02], [2.95, 1.81, 22.6], [0.02, 6.98, 22.73], [1.25, 0.46, 23.2], [2.17, 3.75, 23.65], [2.93, 8.98, 23.66], [4.6, 5.41, 23.77], [2.02, 6.81, 23.66], [5.72, 3.31, 24.17], [5.15, 8.68, 23.92], [4.2, 1.22, 24.4], [0.17, 10.32, 25.06], [2.86, 5.34, 25.09], [2.28, 9.73, 25.84], [0.77, 1.89, 25.64], [3.3, 3.87, 26.56], [2.86, 1.62, 26.32], [2.65, 1.86, 45.26], [1.91, 9.94, 44.12], [4.62, 0.19, 44.16], [0.05, 8.92, 43.44], [2.96, 1.04, 43.57], [1.3, 1.87, 42.98], [4.02, 2.57, 43.03], [3.3, 0.23, 41.8], [0.38, 9.76, 41.44], [5.54, 2.15, 40.37], [2.37, 2.86, 40.34], [3.64, 1.06, 39.73], [0.71, 8.89, 39.73], [4.92, 9.71, 39.12], [1.7, 10.43, 39.09], [1.06, 2.82, 38.01], [3.97, 1.91, 37.67], [3.32, 9.96, 36.59], [0.11, 0.24, 36.56], [1.38, 8.89, 35.95], [4.32, 1.06, 35.95], [2.66, 1.89, 35.34], [5.31, 2.6, 35.31], [4.67, 0.21, 34.23], [1.71, 9.74, 33.89], [1.07, 2.13, 32.81], [3.72, 2.85, 32.78], [4.98, 1.04, 32.27], [2.06, 8.91, 32.16], [0.38, 9.7, 31.56], [3.04, 0.06, 31.62], [2.5, 2.81, 30.48], [0.06, 1.92, 30.39], [4.4, 10.16, 29.37], [1.4, 10.4, 28.75], [2.73, 8.68, 28.13], [5.64, 1.06, 28.72], [4.03, 2.13, 28.58], [1.06, 2.49, 28.18], [5.0, 0.09, 27.07], [2.65, 7.08, 45.26], [1.91, 4.72, 44.12], [4.62, 5.41, 44.16], [0.05, 3.7, 43.44], [2.96, 6.26, 43.57], [1.3, 7.09, 42.98], [4.02, 7.79, 43.03], [3.3, 5.44, 41.8], [0.38, 4.54, 41.44], [5.54, 7.37, 40.37], [2.37, 8.08, 40.34], [3.64, 6.28, 39.73], [0.71, 3.67, 39.73], [4.92, 4.5, 39.12], [1.7, 5.21, 39.09], [1.06, 8.04, 38.01], [3.97, 7.13, 37.67], [3.32, 4.74, 36.59], [0.11, 5.46, 36.56], [1.38, 3.67, 35.95], [4.32, 6.28, 35.95], [2.66, 7.11, 35.34], [5.31, 7.82, 35.31], [4.67, 5.43, 34.23], [1.71, 4.52, 33.89], [1.07, 7.35, 32.81], [3.72, 8.07, 32.78], [5.01, 6.29, 32.27], [2.08, 3.67, 32.17], [0.45, 4.57, 31.5], [3.15, 5.16, 31.4], [2.39, 8.15, 30.36], [4.9, 7.54, 29.05], [4.94, 4.96, 28.69], [1.58, 6.2, 28.52], [2.79, 4.16, 28.73], [5.68, 6.44, 27.66], [3.91, 6.84, 26.79], [0.67, 7.98, 26.82], [0.63, 5.32, 26.19]], "relaxed_positions_A": [[0.0, 0.41, 6.58], [0.98, 8.81, 6.9], [3.73, 0.08, 6.99], [5.11, 2.58, 7.26], [3.12, 2.03, 7.96], [0.06, 7.21, 7.99], [1.22, 0.8, 8.51], [2.2, 3.8, 8.85], [2.73, 9.2, 8.74], [4.95, 5.61, 9.16], [1.75, 7.03, 9.22], [0.0, 3.44, 9.31], [5.05, 8.65, 9.33], [4.03, 1.31, 9.74], [5.86, 0.15, 10.37], [2.99, 5.4, 10.21], [1.8, 9.46, 10.93], [0.74, 2.08, 11.28], [0.1, 7.22, 11.34], [4.04, 3.84, 11.5], [1.2, 5.17, 11.64], [3.01, 1.76, 11.83], [3.7, 6.89, 11.85], [4.74, 10.0, 12.16], [2.93, 8.84, 12.78], [0.0, 3.62, 12.78], [1.13, 7.68, 13.4], [2.17, 0.34, 13.72], [2.84, 5.52, 13.77], [4.74, 2.06, 13.95], [1.81, 3.41, 14.08], [5.77, 10.39, 14.26], [5.1, 5.13, 14.31], [4.06, 8.23, 14.63], [0.0, 7.07, 15.25], [2.93, 1.85, 15.25], [1.81, 5.91, 15.87], [0.76, 9.01, 16.19], [0.09, 3.75, 16.24], [4.06, 0.29, 16.42], [1.13, 1.64, 16.55], [3.03, 8.62, 16.73], [3.7, 3.37, 16.78], [4.74, 6.47, 17.1], [2.93, 5.3, 17.72], [0.0, 0.08, 17.72], [1.13, 4.14, 18.34], [2.17, 7.24, 18.66], [2.84, 1.99, 18.71], [4.74, 8.96, 18.89], [1.81, 10.31, 19.02], [5.77, 6.85, 19.2], [5.1, 1.6, 19.25], [4.06, 4.7, 19.57], [0.0, 3.54, 20.19], [2.93, 8.75, 20.19], [1.78, 2.36, 20.81], [0.77, 5.43, 21.22], [0.1, 0.17, 21.17], [4.14, 7.21, 21.33], [1.12, 8.52, 21.46], [3.05, 5.17, 21.7], [3.69, 10.29, 21.66], [4.75, 2.9, 21.99], [2.98, 1.78, 22.57], [0.03, 6.99, 22.79], [1.21, 0.55, 23.26], [2.32, 3.67, 23.8], [2.9, 9.0, 23.66], [4.7, 5.36, 23.82], [2.02, 6.79, 23.78], [5.84, 3.27, 24.02], [5.08, 8.59, 24.09], [4.15, 1.12, 24.36], [0.1, 10.34, 25.07], [3.01, 5.39, 25.12], [2.15, 9.75, 25.95], [0.62, 1.94, 25.7], [3.1, 3.97, 26.68], [2.79, 1.76, 26.15], [2.57, 1.86, 45.28], [1.83, 9.94, 44.14], [4.54, 0.2, 44.18], [-0.03, 8.92, 43.46], [2.88, 1.04, 43.59], [1.22, 1.87, 43.0], [3.94, 2.58, 43.05], [3.22, 0.23, 41.82], [0.3, 9.76, 41.46], [5.46, 2.15, 40.39], [2.29, 2.86, 40.36], [3.56, 1.07, 39.75], [0.63, 8.89, 39.75], [4.84, 9.72, 39.14], [1.62, 10.44, 39.11], [0.98, 2.83, 38.03], [3.89, 1.91, 37.69], [3.24, 9.96, 36.61], [0.03, 0.24, 36.58], [1.3, 8.9, 35.97], [4.24, 1.07, 35.97], [2.58, 1.89, 35.36], [5.23, 2.61, 35.33], [4.59, 0.22, 34.25], [1.63, 9.74, 33.91], [0.98, 2.13, 32.83], [3.64, 2.85, 32.8], [4.9, 1.03, 32.25], [1.98, 8.91, 32.19], [0.3, 9.69, 31.61], [2.95, 0.06, 31.66], [2.41, 2.75, 30.56], [-0.12, 1.93, 30.42], [4.33, 10.08, 29.4], [1.28, 10.47, 28.94], [2.61, 8.89, 28.05], [5.5, 1.04, 28.74], [3.85, 2.03, 28.51], [0.88, 2.48, 28.21], [4.92, 0.09, 27.1], [2.57, 7.08, 45.28], [1.83, 4.72, 44.14], [4.54, 5.42, 44.18], [-0.03, 3.7, 43.46], [2.88, 6.26, 43.59], [1.22, 7.09, 43.0], [3.94, 7.8, 43.05], [3.22, 5.45, 41.82], [0.3, 4.54, 41.46], [5.46, 7.37, 40.39], [2.29, 8.08, 40.36], [3.56, 6.29, 39.75], [0.63, 3.68, 39.75], [4.84, 4.5, 39.14], [1.62, 5.22, 39.11], [0.98, 8.04, 38.03], [3.89, 7.13, 37.69], [3.24, 4.74, 36.61], [0.03, 5.46, 36.58], [1.3, 3.68, 35.97], [4.24, 6.28, 35.97], [2.58, 7.11, 35.36], [5.23, 7.83, 35.33], [4.59, 5.44, 34.25], [1.63, 4.52, 33.91], [0.98, 7.35, 32.83], [3.64, 8.07, 32.8], [4.94, 6.34, 32.12], [1.99, 3.66, 32.21], [0.36, 4.52, 31.57], [3.05, 5.15, 31.48], [2.29, 8.16, 30.41], [5.0, 7.16, 29.89], [4.84, 4.76, 28.91], [1.42, 5.97, 28.95], [2.66, 4.08, 28.79], [5.58, 6.4, 28.18], [3.84, 6.91, 27.34], [0.51, 8.04, 27.53], [0.33, 5.61, 26.51]], "largest_force_eV_per_A": 0.079}, "notes_on_the_results": {"warnings": ["LaYO₃'s bare levels, and so the dipole, are those of its partly filled plane, and may be far from a real surface's. So may the line-up, where the crystals hardly bond."]}, "run_times": ["structure search with the learned potential PET-MAD and D3 (160 atoms): 752 s on 16 vCPUs (AMD EPYC).", "r²SCAN+rVV10 potentials and edges of a bulk crystal in our DFT code, 2 runs (8 to 20 atoms): 8 to 10 s each on 16 vCPUs (AMD EPYC, Intel Xeon).", "HSE06 band edges of a bulk crystal in our DFT code (20 atoms): 29 s on 60 vCPUs (AMD EPYC).", "HSE06 band edges of a bulk crystal in our DFT code (8 atoms): 7 s on 16 vCPUs (AMD EPYC).", "r²SCAN+rVV10 relaxation of a slab in our DFT code, 3 runs (80 to 160 atoms): 143 to 2,231 s each on 16 vCPUs (AMD EPYC, Intel Xeon).", "r²SCAN+rVV10 single point of a slab in our DFT code, 3 runs (80 to 160 atoms): 50 to 249 s each on 16 vCPUs (Intel Xeon)."]}